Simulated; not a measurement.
{"formula": "FrVN2", "space_group": "Fd-3m", "property": "Bader charges", "method": {"name": "r²SCAN, with Bader's analysis of the density", "program": "our DFT code", "known_error": "In our tests on over 100 crystals, our DFT code's and VASP's mean charges of an element differed by 0.01 e in the median, and by about 0.3 e at most, in perchlorates, where our DFT code's match a calculation with all the electrons."}, "notes": ["A Bader charge is not an oxidation state: in a salt it's usually smaller, and in an alloy it also counts how the atoms share the space.", "Our own script averages the atoms' charges, and gives any maximum of the density on a bond between two like atoms of a non-metal or metalloid to those atoms.", "The values leave out spin–orbit coupling.", "The remaining notes are on the crystal's structure and ground state.", "Nearly all the compounds of Fr from which the hull is built are copies of like elements' compounds, so a missing competing phase is likelier than usual."], "structure": {"origin_choice": 2, "cell": {"a": 8.374}, "sites": [["Fr", "8a", 0.125, 0.125, 0.125], ["V", "8b", 0.375, 0.375, 0.375], ["N", "16d", 0.5, 0.5, 0.5]], "relaxed_in": "r²SCAN", "starting_structure": "a guess, made by putting other elements into another crystal's structure, with its cell estimated from like compounds, by learned potentials and a fit to DFT's volumes"}, "values": {"mean_charges_e": {"Fr": 0.8, "V": 1.96, "N": -1.38}, "mean_basin_volumes_Å3": {"Fr": 32.1, "V": 8.1, "N": 16.6}}, "ground_state": {"method": "r²SCAN", "program": "our DFT code", "energy_above_hull_meV_per_atom": 0, "magnetic_order": "none"}, "notes_on_the_results": {"notes": ["The remaining notes are on the crystal's structure and ground state.", "At its size, the gap in r²SCAN is typically 20 to 40% too narrow, by our tests, and can be under half the real one."]}, "run_times": {"this_property": ["Our DFT code, r²SCAN single point with Bader charges (8 atoms, 7×7×7 k-mesh): 6 s on 4 vCPUs (AMD EPYC)."]}}